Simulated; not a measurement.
{"subject": "a clean grain boundary", "material": "TaC (rock salt)", "boundary": "Σ17 (410)[001] symmetric tilt boundary", "method": "Plane-wave PAW DFT in our DFT code, at 0 K, without vibrations or spin–orbit coupling. The cell is a periodic bicrystal of 88 atoms, with two equivalent boundaries about 13 Å apart. r²SCAN relaxed its atoms (to 0.01 eV/Å, from a shaken start in place of the program's test for saddles) and its third vector, with the other two held at r²SCAN's bulk lattice. The boundary's energy is the bicrystal's excess over the perfect crystal, on the same k-points in the plane. The work of separation is the energy to part one boundary into two faces in the same repeat, so it has no plastic work and no larger reconstruction. The faces are as the cut leaves them, and may keep part of the boundary. r²SCAN relaxed the faces on a coarser mesh, and their energy is on the bicrystal's. The values in PBEsol and RPBE are single points on r²SCAN's structures, scaled evenly to each method's own bulk volume. The bicrystal's mesh has 80 k-points, a Gaussian smearing of 0.15 eV is extrapolated to none, and the smooth cutoff's middle is 450 eV in r²SCAN, 450 eV in PBEsol and 450 eV in RPBE. The search for lower electronic states was on for these energies.", "search": "Potentials only proposed the structures. 1,128 trials, many with annealing, varied the grains' slide and the boundary's number of atoms, in repeats of up to 2 coincidence cells, at the crystal's own composition. Most ran on the learned potential NEP89, and the learned potential PET-MAD ranked the best. The first two searches, which were independent, ended on the same energy. r²SCAN relaxed 6 candidates, and this is the lowest that ended soundly, or the simplest within 0.003 J/m² plus 0.7% of it. The cut is the weakest that the potential found among 46 flat and wavy ones.", "lab_check": "Our energies of conducting compounds' boundaries have no lab check, as we found no usable measurement.", "our_tests": "These are of samples from all our crystals. Of 62 boundaries searched again, about three times as long and from other seeds, 4 fell by 3 to 5% in energy and no other by over 1%. In 30, grains 1.7 times as thick changed the energy by 1.3% on average (at most 6.5%), and the excess volume by 0.03 Å (10% of its mean). Relaxing 13 again, with no symmetry and the program's own tolerances and test for saddles, left 12 within 0.5%, while one grain of the other transformed. On six, VASP's r²SCAN was within 3% of our DFT code's in the work of separation, and in the energy within 4%, or 0.003 J/m² for a twin of 0.02.", "doubts": ["Its work of separation is an upper bound, as a larger repeat or a further search may find a weaker cut."], "geometry": {"relation": "The upper grain is the lower one turned by 180° about the boundary's normal.", "disorientation_deg": 28.1, "lower_grain's_directions": {"x": "[001]", "y": "[1-40]"}, "r²SCAN_lattice_constants_A": [4.462, 4.462, 4.462], "in_series": ["symmetric tilt about [001], at 28.1° (the tilt angle, which is 0° on (100))"]}, "boundary_energy_J_m2": {"r²SCAN": 2.269, "PBEsol": 2.61, "RPBE": 1.978}, "work_of_separation_J_m2": {"r²SCAN": 1.99, "PBEsol": 2.06, "RPBE": 1.57}, "agreement": "The methods agree on the sign of the boundary's energy, and span 28% of r²SCAN's value. The methods agree on the sign of the work of separation, and span 25% of r²SCAN's value.", "r²SCAN_plain_faces": {"about": "r²SCAN relaxed the perfect crystal's slab, 14 Å thick or more and in its smallest repeat, at the flat cut on this plane that the potential found weakest. Where the grains' planes differ, it's the mean of their two slabs. The work to those faces is the work of that cleaving less the boundary's energy.", "work_of_cleaving_the_perfect_crystal_J_m2": 4.19, "work_of_separation_to_those_faces_J_m2": 1.92}, "r²SCAN_form": {"about": "A bond joins unlike atoms within 2.79 Å, so any between like atoms go uncounted. An atom is disturbed if its nearest shells, of twelve or more atoms, lie, as a root mean square, over a tenth of the shortest bond from their places in either grain. A hole's radius is the distance from its middle to the nearest nucleus. Counts are for one boundary.", "excess_volume_A3_per_A2": 1.38, "repeat_in_coincidence_cells": 1, "repeat's_area_A2": 41.0, "the_boundary's_plane_is": "a glide plane", "disturbed_atoms_per_nm2": 48.7, "net_bonds_missing_per_nm2": 19.5, "bonds_cut_in_separation_per_nm2": 4.9, "shortest_distances_A": {"bicrystal": {"C–C": 3.03, "C–Ta": 2.06, "Ta–Ta": 3.01}, "bulk": {"C–C": 3.16, "C–Ta": 2.23, "Ta–Ta": 3.16}}, "roomiest_hole's_radius_A": {"bicrystal": 2.94, "bulk": 1.93}}, "r²SCAN_sites": {"about": "The 11 most disturbed of the boundary's unlike sites, and then the bulk's.", "columns": ["element", "height_over_the_boundary_A", "in_each_repeat", "bonds", "shortest_bond_A", "mean_bond_A", "voronoi_volume_A3", "bader_charge_e"], "rows": [["Ta", 1.04, 2, 5, 2.06, 2.17, 13.4, 1.92], ["C", 1.03, 2, 5, 2.08, 2.19, 14.5, -1.86], ["Ta", 2.18, 2, 5, 2.09, 2.2, 14.4, 1.93], ["C", 1.94, 2, 5, 2.14, 2.23, 17.3, -1.88], ["Ta", 2.7, 2, 5, 2.1, 2.2, 15.0, 1.88], ["C", 2.58, 2, 5, 2.14, 2.22, 16.5, -1.87], ["Ta", 1.61, 2, 5, 2.1, 2.21, 12.5, 1.95], ["C", 1.38, 2, 5, 2.06, 2.24, 13.6, -1.89], ["Ta", 3.04, 2, 6, 2.11, 2.23, 11.1, 2.08], ["C", 3.13, 2, 6, 2.2, 2.24, 11.3, -2.04], ["Ta", 3.7, 2, 6, 2.2, 2.26, 11.4, 1.89], ["Ta", "bulk", null, 6, 2.23, 2.23, 11.1, 2.01], ["C", "bulk", null, 6, 2.23, 2.23, 11.1, -2.01]]}, "r²SCAN_other_forms": [{"repeat_in_coincidence_cells": 1, "boundary_energy_J_m2": 2.423, "excess_volume_A3_per_A2": 0.79}, {"repeat_in_coincidence_cells": 2, "boundary_energy_J_m2": 2.59, "excess_volume_A3_per_A2": 1.1}], "r²SCAN_structure": {"about": "The relaxed bicrystal, in Cartesian Å. One boundary lies at z = 13.29, and the other at about 0.", "cell": [[4.462, 0.0, 0.0], [-2.231, 9.198, 0.0], [0.0, 0.0, 26.576]], "atoms": ["C -1.12 8.89 1.03", "Ta 1.12 8.73 1.04", "C 1.12 6.70 1.38", "Ta -1.12 6.65 1.61", "C 3.35 4.54 1.94", "Ta 1.12 4.60 2.18", "C 1.12 2.46 2.58", "Ta 3.35 2.54 2.70", "Ta 1.12 0.37 3.04", "C 3.35 0.29 3.13", "C -1.12 7.30 3.61", "Ta 1.12 7.31 3.70", "C 1.12 5.13 4.20", "Ta -1.12 5.15 4.24", "C 3.35 2.97 4.76", "Ta 1.12 2.96 4.80", "Ta 3.35 0.79 5.28", "C 1.12 0.82 5.31", "Ta -1.12 7.85 5.74", "C 1.12 7.85 5.84", "Ta 1.12 5.69 6.35", "C -1.12 5.68 6.36", "C 1.12 3.52 6.92", "Ta 3.35 3.51 6.94", "C 3.35 1.35 7.45", "Ta 1.12 1.35 7.55", "C -1.12 8.37 7.98", "Ta 1.12 8.41 8.01", "Ta -1.12 6.23 8.49", "C 1.12 6.23 8.53", "Ta 1.12 4.05 9.05", "C 3.35 4.07 9.09", "Ta 3.35 1.89 9.59", "C 1.12 1.90 9.67", "C 1.12 8.90 10.16", "Ta -1.12 8.83 10.25", "Ta 1.12 6.66 10.58", "C -1.12 6.74 10.71", "Ta 3.35 4.60 11.11", "C 1.12 4.66 11.35", "Ta 1.12 2.54 11.68", "C 3.35 2.50 11.91", "Ta 3.35 0.47 12.25", "C 1.12 0.31 12.25", "C 3.35 0.31 14.32", "Ta 1.12 0.47 14.33", "C 1.12 2.50 14.66", "Ta 3.35 2.54 14.90", "C -1.12 4.66 15.23", "Ta 1.12 4.60 15.46", "C 1.12 6.74 15.86", "Ta -1.12 6.66 15.99", "Ta 1.12 8.83 16.32", "C -1.12 8.90 16.42", "C 3.35 1.90 16.90", "Ta 1.12 1.89 16.99", "C 1.12 4.07 17.49", "Ta 3.35 4.05 17.52", "C -1.12 6.23 18.05", "Ta 1.12 6.23 18.09", "Ta -1.12 8.41 18.56", "C 1.12 8.37 18.60", "Ta 3.35 1.35 19.03", "C 1.12 1.35 19.12", "Ta 1.12 3.51 19.64", "C 3.35 3.52 19.65", "C 1.12 5.68 20.21", "Ta -1.12 5.69 20.23", "C -1.12 7.85 20.74", "Ta 1.12 7.85 20.84", "C 3.35 0.82 21.27", "Ta 1.12 0.79 21.30", "Ta 3.35 2.96 21.78", "C 1.12 2.97 21.82", "Ta 1.12 5.15 22.34", "C -1.12 5.13 22.38", "Ta -1.12 7.31 22.88", "C 1.12 7.30 22.96", "C 1.12 0.29 23.45", "Ta 3.35 0.37 23.54", "Ta 1.12 2.54 23.87", "C 3.35 2.46 24.00", "Ta -1.12 4.60 24.40", "C 1.12 4.54 24.64", "Ta 1.12 6.65 24.96", "C -1.12 6.70 25.20", "Ta -1.12 8.73 25.54", "C 1.12 8.89 25.54"]}, "run_times": ["search for the boundary's low forms, on the learned potential NEP89 (in LAMMPS) and the learned potential PET-MAD, 2 runs: 937 to 944 s each on 16 vCPUs (Intel Xeon).", "r²SCAN relaxation of the bulk, in our DFT code (2 atoms): 16 s on 16 vCPUs (AMD EPYC).", "r²SCAN relaxation of one form of the boundary, with single points of it and of the perfect crystal, in our DFT code, 3 runs (84 to 88 atoms): 773 to 1,987 s each on 16 vCPUs (AMD EPYC 9755, Intel Xeon).", "r²SCAN relaxation of one form of the boundary, with single points of it and of the perfect crystal, in our DFT code, 2 runs (176 to 180 atoms): 1,183 to 1,444 s each on 32 vCPUs (Intel Xeon).", "r²SCAN relaxation of one form of the boundary, with single points of it and of the perfect crystal, in our DFT code (92 atoms): 32 s on one H100.", "r²SCAN single points of the bicrystal and the perfect crystal, in our DFT code, 3 runs (88 to 176 atoms): 48 to 112 s each on one H100.", "search for the weakest cut, on the learned potential PET-MAD (88 atoms): 51 s on 16 vCPUs (Intel Xeon).", "r²SCAN relaxation and single point of the cleaved cell, in our DFT code, 2 runs (52 to 88 atoms): 25 to 76 s each on one H100.", "PBEsol relaxation of the bulk, in our DFT code (2 atoms): 16 s on 16 vCPUs (AMD EPYC).", "PBEsol single points of the bicrystal and the perfect crystal, in our DFT code (88 atoms): 33 s on one H100.", "PBEsol single point of the cleaved cell, in our DFT code (88 atoms): 29 s on one H100.", "RPBE relaxation of the bulk, in our DFT code (2 atoms): 18 s on 16 vCPUs (AMD EPYC).", "RPBE single points of the bicrystal and the perfect crystal, in our DFT code (88 atoms): 37 s on one H100.", "RPBE single point of the cleaved cell, in our DFT code (88 atoms): 45 s on one H100.", "search for the perfect crystal's weakest flat cut, on the learned potential PET-MAD (52 atoms): 37 s on 8 vCPUs (AMD EPYC)."]}